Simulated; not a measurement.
{"title": "F dissolved in TiAl, between its sites and at its vacancies", "series": ["F in intermetallic compounds, at vacancies", "F in intermetallic compounds, between the sites", "Light impurities in TiAl, at Al vacancies", "Light impurities in TiAl, at Ti vacancies", "Light impurities in TiAl, between the sites"], "method": "Plane-wave PAW DFT in VASP 6.6.1, in a neutral periodic cell of the ideal crystal, of fixed size, with no spin–orbit coupling. The supercells have no spin, though PBEsol tested the guest's main structures for a moment. The learned potentials PET-MAD-S 1.6 and PET-OMat-S 1.0 proposed structures and shaped the optimiser's steps, and give none of the values. r²SCAN relaxed them with quicker settings: a coarse 2×2×2 k-mesh, a smearing of 0.2 eV, a cutoff of 400 eV, and softer PAW datasets, some with fewer semicore shells. Those also gave the guest's force constants, by central differences with the host held still. Its final energies are single points at 500 eV, with the recommended or harder datasets, on a 5×5×4 mesh in the coarse mesh's density (Harris's energy), extrapolated from a smearing of 0.1 eV to none. For those each structure was given any symmetry that it had within 0.1 Å, and stretched to those datasets' lattice, which was relaxed at 800 eV. r²SCAN+rVV10, PBEsol and RPBE gave single points at those structures on the coarse mesh, stretched to each one's own lattice (for r²SCAN+rVV10 only to first order, by the pressure), and take r²SCAN's correction for the mesh and its force constants. Each relaxed its own gases and elements.", "search": "Each potential relaxed the guest from starts all over the crystal and within 2.8 Å of each vacancy, and shook the lowest forms. Forms with a neighbour of another element in the vacancy, and the guest at that neighbour's site, were also sought. r²SCAN screened the unlike low ones by single points, and relaxed the likeliest. A lower form can be missed, and the guest meets no other defect or guest. Twenty random cases were searched again, harder and from another seed but with the same potentials. They gave no lower interstitial, and one trap that was 0.04 eV lower. ", "definitions": "A solution energy is that of putting one guest atom in the crystal, in the lowest form found, and is positive where that costs energy. It's static unless it has the zero-point energies, of the guest and the gas alone. At a vacancy the guest may take the empty site or lie beside it, and the removed atom joins its own pure element (face-centred cubic Al; hexagonal close-packed Ti), so those energies are lower in a crystal that is poor in that element, and the sites are not for one equilibrium. A binding energy is that gained when an interstitial guest meets a vacancy that is already there. A solubility is the guests per host atom in equilibrium with 1 bar of each named gas, for an ideal gas and guests that don't meet. Above about −2 it only says how far the guest's activity must fall for the solution to be dilute, and any compound that the guest forms with the host would cap it. Values at a temperature count the guest's own harmonic vibrations and its equivalent places, but not the host's vibrations, expansion, melting or changes of phase, which can be worth a decade or two. A relaxation volume is the defect's swelling of the crystal at a fixed shape: the rise in the cell's pressure times its volume, over the bulk modulus for an even scaling of the perfect crystal. A free crystal's can differ much where the crystal is anisotropic or its atoms shift under pressure, and a small one even in sign. The strain energy is roughly what the even swelling would release, and hasn't been taken off.", "known_errors": "We found no sound measurement for this sort of guest and host, so these values are unchecked. In tests, a still finer mesh moved solution and binding energies by up to 0.07 eV (6%) in eight cases, harder datasets at 600 eV by up to 0.04 eV (1%) in six, and a self-consistent density moved five solution energies by up to 0.03 eV (1%). Seventeen metals' vacancies were within 3% of a second program's. The fine mesh's own correction can be 0.6 eV (20 to 60%), so the other methods, which borrow it, aren't wholly independent. The cell's size wasn't tested. Relaxation volumes come from the coarse mesh, and were up to 12% off for five interstitials, and probably about 20% for copper's vacancy, though one doubtful test gave 50%.", "doubts": ["In tests with spin in another program, r²SCAN gave this crystal moments, alone or around a vacancy, which are probably an error of that functional. These runs leave them out."], "host": {"name": "TiAl", "structure": "CuAu type", "space_group": "P4/mmm (123)", "r²SCAN lattice constants, Å": [2.812, 2.812, 4.065], "r²SCAN bulk modulus, under a uniform stretch with no relaxation, GPa": 121, "supercell": "96 sites, about 11 Å or more from their images", "formation energy, eV per atom": {"r²SCAN": -0.45, "r²SCAN+rVV10": -0.45, "PBEsol": -0.41, "RPBE": -0.4}, "r²SCAN mean Bader charges, e": {"Ti": 0.76, "Al": -0.76}}, "forms": {"as an interstitial": {"solution energy, eV": {"from F₂ gas": {"static": {"r²SCAN": -2.07, "r²SCAN+rVV10": -2.15, "PBEsol": -1.9, "RPBE": -1.44}, "with zero-point energies": {"r²SCAN": -2.03, "r²SCAN+rVV10": -2.12, "PBEsol": -1.86, "RPBE": -1.41}}, "from HF, leaving H₂": {"static": {"r²SCAN": 0.76, "r²SCAN+rVV10": 0.67, "PBEsol": 0.9, "RPBE": 1.25}, "with zero-point energies": {"r²SCAN": 0.71, "r²SCAN+rVV10": 0.62, "PBEsol": 0.85, "RPBE": 1.21}}}, "agreement": "r²SCAN, r²SCAN+rVV10, PBEsol and RPBE put the static solution energy from F₂ gas from -2.15 to -1.44 eV, a spread of 34% of r²SCAN's value.", "log₁₀ of the solubility in this form": {"under F₂": {"100 °C": {"r²SCAN": 23.2, "r²SCAN+rVV10": 24.3, "PBEsol": 20.9, "RPBE": 14.7}, "400 °C": {"r²SCAN": 10.9, "r²SCAN+rVV10": 11.5, "PBEsol": 9.6, "RPBE": 6.2}, "800 °C": {"r²SCAN": 5.3, "r²SCAN+rVV10": 5.7, "PBEsol": 4.5, "RPBE": 2.3}}, "under HF and H₂": {"100 °C": {"r²SCAN": -14.2, "r²SCAN+rVV10": -13.0, "PBEsol": -16.2, "RPBE": -21.0}, "400 °C": {"r²SCAN": -10.0, "r²SCAN+rVV10": -9.3, "PBEsol": -11.1, "RPBE": -13.8}, "800 °C": {"r²SCAN": -7.9, "r²SCAN+rVV10": -7.5, "PBEsol": -8.6, "RPBE": -10.3}}}, "r²SCAN's lowest form": {"form": "The guest lies 1.4 Å from the nearest site, which is one of Al.", "guest's nearest atoms' distances, Å": {"Al": [1.81], "Ti": [2.17, 2.17, 2.17, 2.17]}, "guest's Bader charge, e": -0.99, "guest's Bader volume, Å³": 9.2, "quanta of the guest's vibrations, meV": [39, 39, 55], "relaxation volume, Å³": 9.2, "strain energy of the fixed cell, eV": 0.02, "atoms around the guest (x y z from it, Å)": "Al 0.00 0.00 -1.81; Ti -1.46 1.46 0.68; Ti -1.46 -1.46 0.68; Ti 1.46 1.46 0.68; Ti 1.46 -1.46 0.68; Al 0.00 0.00 2.78; Al -2.84 0.00 -1.44; Al 2.84 0.00 -1.44; Al 0.00 2.84 -1.44; Al 0.00 -2.84 -1.44"}}, "at the Al vacancy": {"lone vacancy's formation energy, eV": {"r²SCAN": 3.06, "r²SCAN+rVV10": 3.13, "PBEsol": 2.88, "RPBE": 2.72}, "solution energy, with the making of the vacancy, eV": {"from F₂ gas": {"static": {"r²SCAN": -1.01, "r²SCAN+rVV10": -1.05, "PBEsol": -1.0, "RPBE": -0.67}, "with zero-point energies": {"r²SCAN": -0.99, "r²SCAN+rVV10": -1.03, "PBEsol": -0.97, "RPBE": -0.64}}, "from HF, leaving H₂": {"static": {"r²SCAN": 1.81, "r²SCAN+rVV10": 1.77, "PBEsol": 1.81, "RPBE": 2.03}, "with zero-point energies": {"r²SCAN": 1.75, "r²SCAN+rVV10": 1.71, "PBEsol": 1.75, "RPBE": 1.98}}}, "binding energy, eV": {"static": {"r²SCAN": 2.01, "r²SCAN+rVV10": 2.03, "PBEsol": 1.98, "RPBE": 1.95}, "with zero-point energies": {"r²SCAN": 2.01, "r²SCAN+rVV10": 2.04, "PBEsol": 1.98, "RPBE": 1.95}}, "agreement": "r²SCAN, r²SCAN+rVV10, PBEsol and RPBE put the static binding energy from 1.95 to 2.03 eV, a spread of 4% of r²SCAN's value.", "log₁₀ of the vacancies per host atom that would trap half of the guests": {"100 °C": {"r²SCAN": -27.6, "r²SCAN+rVV10": -27.9, "PBEsol": -27.2, "RPBE": -26.8}, "400 °C": {"r²SCAN": -15.5, "r²SCAN+rVV10": -15.7, "PBEsol": -15.3, "RPBE": -15.1}, "800 °C": {"r²SCAN": -9.9, "r²SCAN+rVV10": -10.0, "PBEsol": -9.8, "RPBE": -9.6}}, "in r²SCAN": {"form": "The guest lies 1.26 Å from the nearest site, which is one of Al. Site with no atom of its own within 0.7 Å: Al (1.3 Å from the guest).", "guest's nearest atoms' distances, Å": {"Ti": [2.14, 2.14, 2.14, 2.14]}, "guest's Bader charge, e": -0.87, "guest's Bader volume, Å³": 10.4, "quanta of the guest's vibrations, meV": [34, 39, 39], "relaxation volume, Å³": -0.4, "strain energy of the fixed cell, eV": 0.0, "atoms around the guest (x y z from it, Å)": "Ti 1.42 -1.42 -0.75; Ti 1.42 1.42 -0.75; Ti -1.42 -1.42 -0.75; Ti -1.42 1.42 -0.75; Al 0.00 0.00 -2.90; Al 0.00 2.86 1.29; Al 0.00 -2.86 1.29; Al -2.86 0.00 1.29; Al 2.86 0.00 1.29"}}, "at the Ti vacancy": {"lone vacancy's formation energy, eV": {"r²SCAN": 2.07, "r²SCAN+rVV10": 2.14, "PBEsol": 1.97, "RPBE": 1.8}, "solution energy, with the making of the vacancy, eV": {"from F₂ gas": {"static": {"r²SCAN": -1.05, "r²SCAN+rVV10": -1.09, "PBEsol": -1.07, "RPBE": -0.72}, "with zero-point energies": {"r²SCAN": -1.03, "r²SCAN+rVV10": -1.07, "PBEsol": -1.05, "RPBE": -0.7}}, "from HF, leaving H₂": {"static": {"r²SCAN": 1.77, "r²SCAN+rVV10": 1.73, "PBEsol": 1.73, "RPBE": 1.97}, "with zero-point energies": {"r²SCAN": 1.71, "r²SCAN+rVV10": 1.67, "PBEsol": 1.67, "RPBE": 1.92}}}, "binding energy, eV": {"static": {"r²SCAN": 1.06, "r²SCAN+rVV10": 1.08, "PBEsol": 1.14, "RPBE": 1.09}, "with zero-point energies": {"r²SCAN": 1.07, "r²SCAN+rVV10": 1.09, "PBEsol": 1.15, "RPBE": 1.1}}, "agreement": "r²SCAN, r²SCAN+rVV10, PBEsol and RPBE put the static binding energy from 1.06 to 1.14 eV, a spread of 8% of r²SCAN's value.", "log₁₀ of the vacancies per host atom that would trap half of the guests": {"100 °C": {"r²SCAN": -15.5, "r²SCAN+rVV10": -15.8, "PBEsol": -16.6, "RPBE": -15.8}, "400 °C": {"r²SCAN": -9.1, "r²SCAN+rVV10": -9.2, "PBEsol": -9.7, "RPBE": -9.3}, "800 °C": {"r²SCAN": -6.1, "r²SCAN+rVV10": -6.2, "PBEsol": -6.5, "RPBE": -6.2}}, "in r²SCAN": {"form": "The guest lies 1.24 Å from the nearest site, which is one of Al. Site with no atom of its own within 0.7 Å: Al (1.2 Å from the guest). An atom of Al (3.7 Å from the guest) stands on a site of Ti.", "guest's nearest atoms' distances, Å": {"Ti": [2.14, 2.15, 2.15, 2.16]}, "guest's Bader charge, e": -0.87, "guest's Bader volume, Å³": 10.5, "quanta of the guest's vibrations, meV": [34, 38, 39], "relaxation volume, Å³": -2.2, "strain energy of the fixed cell, eV": 0.0, "atoms around the guest (x y z from it, Å)": "Ti 1.38 -1.38 0.87; Ti 1.40 1.44 0.77; Ti -1.44 -1.40 0.77; Ti -1.43 1.43 0.77; Al -0.03 0.03 2.92; Al -0.05 -2.84 -1.26; Al 2.84 0.05 -1.26; Al -0.01 2.87 -1.28; Al -2.87 0.01 -1.28"}}}, "run_times": ["a perfect crystal, relaxed in r²SCAN in VASP, 4 runs (1 to 2 atoms): 39 to 251 s each on 32 vCPUs (AMD EPYC).", "a perfect crystal, relaxed in PBEsol in VASP, 3 runs (1 to 2 atoms): 27 to 151 s each on 32 vCPUs (AMD EPYC, Intel Xeon).", "a perfect crystal, relaxed in RPBE in VASP, 3 runs (1 to 2 atoms): 27 to 138 s each on 32 vCPUs (AMD EPYC).", "a perfect crystal, relaxed in r²SCAN+rVV10 in VASP, 3 runs (1 to 2 atoms): 52 to 262 s each on 32 vCPUs (AMD EPYC).", "a reference gas, relaxed in r²SCAN in VASP, with its vibrations, 3 runs (2 atoms): 197 to 355 s each on 16 vCPUs (AMD EPYC, Intel Xeon).", "a reference gas, relaxed in PBEsol in VASP, with its vibrations, 3 runs (2 atoms): 142 to 195 s each on 16 vCPUs (AMD EPYC, Intel Xeon).", "a reference gas, relaxed in RPBE in VASP, with its vibrations, 3 runs (2 atoms): 90 to 153 s each on 16 vCPUs (AMD EPYC).", "a reference gas, relaxed in r²SCAN+rVV10 in VASP, with its vibrations, 3 runs (2 atoms): 550 to 829 s each on 16 vCPUs (AMD EPYC).", "single points in r²SCAN and r²SCAN+rVV10 in VASP, with Bader charges by critic2, and r²SCAN's levels on the fine mesh, 9 runs (95 to 97 atoms): 2,864 to 6,951 s each on 32 vCPUs (AMD EPYC, Intel Xeon).", "a PBEsol single point in VASP, on the coarse mesh, 9 runs (95 to 97 atoms): 408 to 659 s each on 16 vCPUs (AMD EPYC, Intel Xeon).", "a RPBE single point in VASP, on the coarse mesh, 9 runs (95 to 97 atoms): 491 to 665 s each on 16 vCPUs (AMD EPYC, Intel Xeon).", "a search for forms and paths with the learned potential PET-MAD-S 1.6, which only proposes structures (97 atoms): 1,086 s on 8 vCPUs (AMD EPYC).", "a search for forms and paths with the learned potential PET-OMat-S 1.0, which only proposes structures (97 atoms): 491 s on 8 vCPUs (AMD EPYC).", "the choice of the next runs, with any further paths from the learned potential PET-MAD-S 1.6, 4 runs: 2 to 3 s each on 4 vCPUs (AMD EPYC, Intel Xeon).", "a r²SCAN single point in VASP, to screen a proposed structure, 25 runs (95 to 97 atoms): 435 to 1,167 s each on 16 vCPUs (AMD EPYC, Intel Xeon).", "a r²SCAN relaxation in VASP, with the guest's force constants, 7 runs (96 to 97 atoms): 1,324 to 3,655 s each on 32 vCPUs (AMD EPYC, Intel Xeon).", "a r²SCAN search for a saddle in VASP, with the guest's force constants and a descent to its ends, 3 runs (97 atoms): 2,127 to 3,931 s each on 32 vCPUs (AMD EPYC, Intel Xeon).", "PBEsol single points in VASP, with and without spin, 4 runs (96 to 97 atoms): 1,003 to 1,758 s each on 16 vCPUs (AMD EPYC, Intel Xeon).", "a search for single sites' forms with the learned potential PET-MAD-S 1.6, which only proposes structures, 2 runs (95 atoms): 274 to 275 s each on 4 vCPUs (AMD EPYC).", "a search for single sites' forms with the learned potential PET-OMat-S 1.0, which only proposes structures, 2 runs (95 atoms): 157 to 168 s each on 4 vCPUs (AMD EPYC).", "a r²SCAN relaxation in VASP, 3 runs (95 atoms): 1,170 to 1,237 s each on 32 vCPUs (AMD EPYC, Intel Xeon).", "a search for the guest's forms at a vacancy with the learned potential PET-MAD-S 1.6, which only proposes structures, 4 runs (96 atoms): 149 to 197 s each on 8 vCPUs (AMD EPYC).", "a search for the guest's forms at a vacancy with the learned potential PET-OMat-S 1.0, which only proposes structures, 2 runs (96 atoms): 82 to 86 s each on 8 vCPUs (AMD EPYC)."]}